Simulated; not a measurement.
{"formula": "Pd2RhTe6", "space_group": "P-31m", "property": "orbital make-up of the electronic states", "method": {"name": "r²SCAN+rVV10, with Löwdin's projections of the states", "program": "our DFT code", "known_error": "In our tests on 61 crystals, our DFT code and VASP agreed within 0.05 eV on a centre and 1 point on a share nine times in ten, but another choice of orbitals often changes a share by 10 to 60% of itself, and typically moves a centre by 0.1 eV, or by 0.3 for an early metal's d and 0.7 for a metal's p."}, "notes": ["Our DFT code projects the states on free atoms' orbitals, made orthogonal by Löwdin's method, and our own script averages over energy, so counts and shares are approximate.", "A shell's centre is the mean energy of the middle 80% of its filled states, over all its element's atoms, and its marks are the means around their 10% and 90% points. Its count includes its share of the bonds, so a formally empty shell has one too.", "Energies are from the Fermi level, and states are counted down to −12 eV, or −17 for Te 5s and Te 5p. A shell may have gaps between its marks, so its centre is a mean and needn't be a level. Weight in a distant band can pull a mark far out, and the centre too.", "Densities of states are of both spins, and are converged to about 5%, except beside narrow peaks and in dips. Those at the Fermi level are averaged over about 0.1 eV, so beside a steep edge they take in its tail.", "The rest of the states lies in shells that aren't named, such as most elements' outer s, or in no orbital, as between the atoms. Most metals' empty p shells aren't projected on, so their neighbours' counts and shares take in part of that weight.", "These states are calculated without spin–orbit coupling, which would split Te 5p."], "structure": {"cell": {"a": 6.968, "c": 5.204}, "sites": [["Pd", "2c", "1/3", "2/3", 0], ["Rh", "1a", 0, 0, 0], ["Te", "6k", 0.3266, 0, 0.2599]], "relaxed_in": "r²SCAN+rVV10", "starting_structure": "a guess, made by putting other elements into another crystal's structure, and relaxing or resizing it with learned potentials"}, "values": {"filled_shells": {"Pd 4d": {"electrons_per_atom": 9.1, "centre_eV": -3.77, "lower_mark_eV": -5.3, "upper_mark_eV": -2.2}, "Rh 4d": {"electrons_per_atom": 8.3, "centre_eV": -2.81, "lower_mark_eV": -5.0, "upper_mark_eV": -1.2}, "Te 5s": {"electrons_per_atom": 1.9, "centre_eV": -11.63, "lower_mark_eV": -12.8, "upper_mark_eV": -6.9}, "Te 5p": {"electrons_per_atom": 4.1, "centre_eV": -3.39, "lower_mark_eV": -5.8, "upper_mark_eV": -0.8}}, "states_at_the_fermi_level_per_eV_per_atom": 0.32, "mean_states_per_eV_per_atom_in_ranges_from_the_fermi_level": {"−1.5 to 0 eV": 0.57, "−0.3 to 0 eV": 0.35, "0 to 0.3 eV": 0.3, "0 to 1.5 eV": 0.46}, "shares_at_the_fermi_level_percent": {"Te 5p": 70, "Pd 4d": 14, "Rh 4d": 7, "Te 5s": 4, "the rest": 4}, "states_at_the_fermi_level_per_eV_per_atom_of_its_element": {"Pd 4d": 0.21, "Rh 4d": 0.2, "Te 5s": 0.022, "Te 5p": 0.34}}, "ground_state": {"method": "r²SCAN+rVV10", "program": "our DFT code", "energy_above_hull_meV_per_atom": 0, "magnetic_order": "none"}, "notes_on_the_results": {"notes": ["Within 1.5 eV of the Fermi level the density of states, per eV and atom and averaged over about 0.1 eV, is highest (0.81) at the lower end of that range. Within 1.5 eV of the Fermi level it is lowest (0.30) at +0.20 eV."]}, "run_times": {"this_property": ["Our DFT code, r²SCAN+rVV10 single point with density of states (9 atoms, 252 k-points, 1,573-point k-mesh for the density of states): 20 s on 16 vCPUs (AMD EPYC)."]}}